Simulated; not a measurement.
{"material": "I4/m Ti₅Te₄(100) on Pmc2₁ AlInN₂(010) [wurtzite (10-10)]", "family": "metals on semiconductors and insulators", "design": {"substrate": "AlInN2", "film": "Ti5Te4", "fit": 1}, "method": "One abrupt interface between two stoichiometric slabs in vacuum, at 0 K, with the film strained to the substrate. Indices are on the axes of each space group's standard setting. Each crystal was relaxed beforehand in r²SCAN+rVV10 in VASP. The learned potential PET-MAD ranked its faces and endings, and with D3 chose the arrangement, and but for magnetic metals and some other magnets set the film's thinning and inner displacements and each slab's far face, which DFT holds as they are. r²SCAN+rVV10 in our DFT code (PAW, 480 eV, dipole correction) relaxed up to 6 Å on each side of the interface, and the same atoms of each slab alone, for up to three pairs of endings. The values are those of the pair with the highest work of separation less the cost of its two cuts, which is the potential's less what the bare slabs gain in DFT. Band edges are those of the unstrained bulk crystals in HSE06, plus any spin–orbit shift from r²SCAN in VASP, lined up by the atoms' potentials in each slab's middle, and followed to the interface along any field there.", "check_against_measurements": {"summary": "The barriers were compared with published measurements on 249 pairs, whatever face was measured and with a pair's two barriers related by its measured gap, and were 0.45 eV off for electrons and 0.53 for holes (root mean square), with the largest misses on wide gaps. Their differences between two substrates under one metal beat predicting none, though for electrons only narrowly without the gaps of over 5 eV, but those between two metals on one substrate didn't: they were 0.44 eV off against 0.38, though 70% of those measured at 0.2 eV or more had the right sign. The works were compared with those of 62 pairs, mostly from liquid drops on ceramics or glass and then raised by 28% (the median by which the solid metals' calculated surface energies exceed their liquids' measured surface tensions), and were 0.76 J/m² too high on average, most of all on nitrides, SiC and diamond, and their differences were worse than predicting none (1.04 against 0.54 J/m²). The dipole is unchecked. Where two metals' barriers were calculated to differ by 0.65 eV or more, the measured difference was typically a third of that, so a ranking of metals is the calculation's, and may not hold in real contacts. The 25 electron barriers that were calculated at 0.6 eV or less, with 1.5 eV or more for holes, were 0.5 eV too low on average. About a fifth of the library was added after this comparison: most of its magnets, ordered alloys and semimetals, every crystal of over 24 atoms, and those with Pr, Nd or a noble gas. Eleven electron barriers with those metals, seven of them Cr's, were then 0.77 eV off, or 0.43 without Cr on BN, which was 2.2 eV too low. Three more were stopped unfinished.", "properties": {"electron barrier": {"bar": "missed, with an error in a change of substrate of 0.63 eV, against a bar of 0.40 and 1.31 for predicting no change", "least_change_taken_as_resolved": "0.65 eV"}, "hole barrier": {"bar": "missed, with an error in a change of substrate of 0.80 eV, against a bar of 0.40 and 1.71 for predicting no change", "least_change_taken_as_resolved": "0.8 eV"}}, "failed": {"a barrier's change between two metals on one substrate": "an error of 0.44 eV, against a bar of 0.40 and 0.38 for predicting no change", "work of separation": "an error in a change of 1.04 J/m², against a bar of 0.45 and 0.54 for predicting no change"}}, "known_limit": "Against measurements of liquid metals on crystals with a gap, this method's works of separation did worse than predicting no change. They are those of ideal, clean faces, and can be many times the measured ones, above all on diamond, SiC and nitrides.", "warnings": ["Under this face, AlInN₂'s ordered cell has planes with unlike shares of In and Al, where a random alloy's are alike. So its bare levels and the values belong to this ordering and ending, and needn't be the alloy's.", "AlInN₂ is a small ordered cell, which stands for a crystal whose mixed atoms are usually disordered. Its gap and band edges may differ from a random one's by a few tenths of an eV.", "Nothing tests how far the two crystals would react in time, or whether this interface could be grown. Other faces, endings or oxygen contents can give very different values."], "substrate": {"formula": "AlInN2", "space_group": "Pmc2_1", "lattice_lengths_A": [3.288, 5.762, 5.368], "face": "(010)", "cells_in_the_ending": 1, "outer_planes_before_relaxing": "InN, AlN at 1.0 Å, AlN at 2.7 Å", "on_the_relaxed_bare_face": "each element's outermost atom lies at a depth of 0.0 Å for N, 0.1 Å for In and 0.8 Å for Al", "hse06_gap_eV": 2.51, "r2scan_rvv10_gap_without_spin_orbit_coupling_eV": 1.75, "spin_orbit_coupling_included": true, "bare_ionisation_energy_eV": 6.04, "bare_electron_affinity_eV": 3.53}, "film": {"formula": "Ti5Te4", "space_group": "I4/m", "lattice_lengths_A": [10.152, 10.152, 3.738], "face": "(100)", "cells_in_the_ending": 1, "outer_planes_before_relaxing": "Te, Ti at 0.9 Å, Ti at 1.6 Å, Te at 2.2 Å", "on_the_relaxed_bare_face": "each element's outermost atom lies at a depth of 0.0 Å for Te and 1.2 Å for Ti", "note": "The lattice lengths are the unstrained crystal's, and the bare levels the strained film's.", "bare_work_function_eV": 3.65}, "fit": "3 cells of Ti₅Te₄(100) on 6 of AlInN₂(010), with [010] along [100], in 105.9 Å² and 273 atoms; the film is strained by −2.8% and −4.2% in the plane and +3.6% along its normal", "values": {"electron_barrier_eV": 0.45, "hole_barrier_eV": 2.06, "work_of_separation_J_per_m2": 0.88, "shortest_distance_across_A": 1.92, "interface_dipole_eV": -0.32}, "standard_errors": {}, "definitions": {"electron_barrier_eV": "The substrate's conduction edge less the Fermi level.", "hole_barrier_eV": "The Fermi level less the substrate's valence edge.", "work_of_separation_J_per_m2": "The energy to part the interface into two relaxed slabs, with the film still strained.", "shortest_distance_across_A": "The shortest distance between an atom of the substrate and one of the film.", "interface_dipole_eV": "How far joining raises the film's levels against the substrate's, from where a common vacuum level puts them."}, "search": ["the learned potential PET-MAD, with D3's dispersion, relaxed 32 placings, and has a work of separation of 0.88 J/m² for this one", "AlInN₂ ends, before relaxing and in one cell of its face, in InN, AlN at 1.0 Å, AlN at 2.7 Å", "Ti₅Te₄ ends, before relaxing and in one cell of its face, in Te, Ti at 0.9 Å, Ti at 1.6 Å, Te at 2.2 Å", "AlInN₂'s indices are on its ordered cell's axes, and its (010) is the (10-10) face of its parent wurtzite"], "other_endings": [], "bonding": "shortest distance across 1.92 Å (Ti–N, the film's atom first); contacts within 1.17 times their covalent radii and 0.7 Å of both atoms' shortest: Ti–N 1.9 per nm² at 1.92–1.95 Å, Te–In 2.8 per nm² at 2.79–3.13 Å, Ti–In 0.9 per nm² at 2.80 Å", "structure": {"cell_A": [[9.864, 0.0, 0.0], [0.0, 10.736, 0.0], [0.0, 0.0, 53.76]], "symbols": "In N Al N N Al N In In N Al N N Al N In In N Al N N Al N In In N Al N N Al N In In N Al N N Al N In In N Al N N Al N In In N Al N N Al N In In N Al N N Al N In In N Al N N Al N In In N Al N N Al N In In N Al N N Al N In In N Al N N Al N In In N Al N N Al N In In N Al N N Al N In In N Al N N Al N In In N Al N N Al N In In N Al N N Al N In In N Al N N Al N In In N Al N N Al N In In N Al N N Al N In In N Al N N Al N In In N Al N N Al N In In N Al N N Al N In In N Al N N Al N In Te Ti Ti Te Ti Te Ti Ti Te Te Ti Ti Te Ti Te Ti Ti Te Te Ti Ti Te Ti Te Ti Ti Te Te Ti Ti Te Ti Te Ti Ti Te Te Ti Ti Te Ti Te Ti Ti Te Te Ti Ti Te Ti Te Ti Ti Te Te Ti Ti Te Ti Te Ti Ti Te Te Ti Ti Te Ti Te Ti Ti Te Te Ti Ti Te Ti Te Ti Ti Te", "substrate_atoms": 192, "positions_from_the_learned_potential_A": [[9.86, 5.17, 7.33], [9.86, 3.13, 7.18], [1.64, 2.66, 7.96], [1.64, 0.78, 8.2], [1.64, 3.48, 9.72], [1.64, 5.35, 9.94], [9.86, 0.51, 10.75], [9.86, 2.69, 10.82], [0.0, 5.36, 12.85], [0.0, 3.18, 12.93], [1.64, 2.67, 13.79], [1.64, 0.8, 13.94], [1.64, 3.48, 15.49], [1.64, 5.36, 15.64], [0.0, 0.5, 16.5], [0.0, 2.68, 16.58], [0.0, 5.36, 18.61], [0.0, 3.18, 18.69], [1.64, 2.67, 19.55], [1.64, 0.8, 19.71], [1.64, 3.48, 21.25], [1.64, 5.36, 21.4], [0.0, 0.5, 22.27], [0.0, 2.68, 22.35], [9.83, 5.38, 24.37], [9.86, 3.19, 24.44], [1.64, 2.67, 25.25], [1.63, 0.79, 25.44], [1.62, 3.47, 26.98], [1.62, 5.36, 27.18], [0.01, 0.48, 28.04], [9.85, 2.53, 27.89], [9.86, 10.54, 7.33], [9.86, 8.5, 7.18], [1.64, 8.03, 7.96], [1.64, 6.15, 8.2], [1.64, 8.84, 9.72], [1.64, 10.71, 9.94], [9.86, 5.88, 10.75], [9.86, 8.06, 10.82], [0.0, 10.73, 12.85], [0.0, 8.55, 12.93], [1.64, 8.04, 13.79], [1.64, 6.16, 13.94], [1.64, 8.85, 15.49], [1.64, 10.73, 15.64], [0.0, 5.87, 16.5], [0.0, 8.05, 16.58], [0.0, 10.73, 18.61], [0.0, 8.55, 18.69], [1.64, 8.04, 19.55], [1.64, 6.16, 19.71], [1.64, 8.85, 21.25], [1.64, 10.73, 21.4], [0.0, 5.87, 22.27], [0.0, 8.05, 22.35], [9.84, 0.0, 24.36], [9.83, 8.56, 24.47], [1.62, 8.03, 25.25], [1.62, 6.16, 25.44], [1.61, 8.85, 26.99], [1.61, 10.73, 27.18], [0.01, 5.86, 28.04], [9.83, 7.9, 27.91], [3.29, 5.17, 7.33], [3.29, 3.13, 7.18], [4.93, 2.66, 7.96], [4.93, 0.78, 8.2], [4.93, 3.48, 9.72], [4.93, 5.35, 9.94], [3.29, 0.51, 10.75], [3.29, 2.69, 10.82], [3.29, 5.36, 12.85], [3.29, 3.18, 12.93], [4.93, 2.67, 13.79], [4.93, 0.8, 13.94], [4.93, 3.48, 15.49], [4.93, 5.36, 15.64], [3.29, 0.5, 16.5], [3.29, 2.68, 16.58], [3.29, 5.36, 18.61], [3.29, 3.18, 18.69], [4.93, 2.67, 19.55], [4.93, 0.8, 19.71], [4.93, 3.48, 21.25], [4.93, 5.36, 21.4], [3.29, 0.5, 22.27], [3.29, 2.68, 22.35], [3.29, 5.38, 24.37], [3.3, 3.19, 24.45], [4.97, 2.66, 25.26], [4.96, 0.79, 25.44], [4.99, 3.46, 26.94], [4.92, 5.32, 27.14], [3.29, 0.5, 27.89], [3.3, 2.61, 27.86], [3.29, 10.54, 7.33], [3.29, 8.5, 7.18], [4.93, 8.03, 7.96], [4.93, 6.15, 8.2], [4.93, 8.84, 9.72], [4.93, 10.71, 9.94], [3.29, 5.88, 10.75], [3.29, 8.06, 10.82], [3.29, 10.73, 12.85], [3.29, 8.55, 12.93], [4.93, 8.04, 13.79], [4.93, 6.16, 13.94], [4.93, 8.85, 15.49], [4.93, 10.73, 15.64], [3.29, 5.87, 16.5], [3.29, 8.05, 16.58], [3.29, 10.73, 18.61], [3.29, 8.55, 18.69], [4.93, 8.04, 19.55], [4.93, 6.16, 19.71], [4.93, 8.85, 21.25], [4.93, 10.73, 21.4], [3.29, 5.87, 22.27], [3.29, 8.05, 22.35], [3.29, 10.73, 24.36], [3.31, 8.55, 24.47], [5.0, 8.04, 25.29], [4.98, 6.16, 25.46], [5.03, 8.85, 27.01], [4.93, 10.73, 27.13], [3.29, 5.84, 27.87], [3.31, 7.92, 27.77], [6.57, 5.17, 7.33], [6.58, 3.13, 7.18], [8.22, 2.66, 7.96], [8.22, 0.78, 8.2], [8.22, 3.48, 9.72], [8.22, 5.35, 9.94], [6.58, 0.51, 10.75], [6.58, 2.69, 10.82], [6.58, 5.36, 12.85], [6.58, 3.18, 12.93], [8.22, 2.67, 13.79], [8.22, 0.8, 13.94], [8.22, 3.48, 15.49], [8.22, 5.36, 15.64], [6.58, 0.5, 16.5], [6.58, 2.68, 16.58], [6.58, 5.36, 18.61], [6.58, 3.18, 18.69], [8.22, 2.67, 19.55], [8.22, 0.8, 19.71], [8.22, 3.48, 21.25], [8.22, 5.36, 21.4], [6.58, 0.5, 22.27], [6.58, 2.68, 22.35], [6.59, 5.37, 24.35], [6.6, 3.19, 24.42], [8.21, 2.66, 25.27], [8.2, 0.79, 25.5], [8.25, 3.5, 26.96], [8.27, 5.36, 27.22], [6.56, 0.47, 28.19], [6.64, 2.92, 28.2], [6.57, 10.54, 7.33], [6.58, 8.5, 7.18], [8.22, 8.03, 7.96], [8.22, 6.15, 8.2], [8.22, 8.84, 9.72], [8.22, 10.71, 9.94], [6.58, 5.88, 10.75], [6.58, 8.06, 10.82], [6.58, 10.73, 12.85], [6.58, 8.55, 12.93], [8.22, 8.04, 13.79], [8.22, 6.16, 13.94], [8.22, 8.85, 15.49], [8.22, 10.73, 15.64], [6.58, 5.87, 16.5], [6.58, 8.05, 16.58], [6.58, 10.73, 18.61], [6.58, 8.55, 18.69], [8.22, 8.04, 19.55], [8.22, 6.16, 19.71], [8.22, 8.85, 21.25], [8.22, 10.73, 21.4], [6.58, 5.87, 22.27], [6.58, 8.05, 22.35], [6.6, 10.73, 24.34], [6.59, 8.57, 24.43], [8.18, 8.04, 25.33], [8.19, 6.17, 25.51], [8.16, 8.86, 27.05], [8.26, 10.73, 27.22], [6.57, 5.61, 28.25], [6.59, 8.34, 28.47], [5.55, 3.26, 46.58], [3.81, 5.05, 45.39], [6.62, 5.05, 44.76], [2.01, 3.26, 44.28], [4.91, 3.26, 43.61], [7.82, 3.25, 43.06], [2.99, 5.05, 42.39], [6.23, 5.04, 41.66], [0.54, 5.04, 41.23], [4.32, 3.26, 40.77], [8.54, 3.25, 40.36], [1.84, 3.26, 39.63], [6.98, 5.04, 38.98], [9.83, 5.04, 38.38], [2.82, 5.05, 37.79], [7.96, 3.25, 37.13], [1.26, 6.84, 36.4], [5.52, 3.25, 35.94], [9.24, 5.04, 35.5], [3.59, 5.05, 35.11], [6.83, 5.01, 34.21], [1.96, 3.22, 33.79], [4.99, 3.24, 33.17], [7.69, 3.3, 32.15], [3.24, 4.94, 32.21], [6.38, 5.46, 30.12], [4.45, 3.25, 30.39], [5.55, 6.83, 46.58], [3.81, 8.62, 45.39], [6.62, 8.63, 44.76], [2.01, 6.84, 44.28], [4.91, 6.83, 43.61], [7.82, 6.83, 43.06], [2.99, 8.62, 42.39], [6.23, 8.62, 41.66], [0.54, 8.62, 41.23], [4.32, 6.84, 40.77], [8.54, 6.83, 40.36], [1.84, 6.84, 39.63], [6.98, 8.62, 38.98], [9.83, 8.62, 38.38], [2.82, 8.63, 37.79], [7.96, 6.83, 37.13], [1.26, 10.42, 36.4], [5.54, 6.83, 35.92], [9.24, 8.62, 35.5], [3.58, 8.62, 35.12], [6.81, 8.61, 34.2], [1.98, 6.81, 33.74], [4.94, 6.88, 33.16], [7.74, 6.81, 32.25], [3.15, 8.64, 32.08], [5.9, 8.65, 31.21], [4.02, 6.72, 30.41], [5.55, 10.41, 46.58], [3.81, 1.47, 45.39], [6.62, 1.47, 44.76], [2.01, 10.41, 44.28], [4.91, 10.41, 43.61], [7.82, 10.41, 43.06], [2.99, 1.47, 42.39], [6.23, 1.47, 41.66], [0.54, 1.47, 41.23], [4.32, 10.41, 40.77], [8.54, 10.41, 40.36], [1.84, 10.42, 39.63], [6.98, 1.46, 38.98], [9.83, 1.46, 38.38], [2.82, 1.47, 37.79], [7.96, 10.41, 37.13], [1.26, 3.26, 36.4], [5.55, 10.41, 35.9], [9.23, 1.47, 35.5], [3.61, 1.44, 35.11], [6.82, 1.53, 34.18], [1.97, 10.42, 33.74], [4.92, 10.36, 33.13], [7.73, 10.45, 32.27], [3.24, 1.5, 32.15], [6.34, 0.81, 30.04], [3.88, 10.45, 30.23]], "relaxed_positions_A": [[9.86, 5.17, 7.33], [9.86, 3.13, 7.18], [1.64, 2.66, 7.96], [1.64, 0.78, 8.2], [1.64, 3.48, 9.72], [1.64, 5.35, 9.94], [9.86, 0.51, 10.75], [9.86, 2.69, 10.82], [0.0, 5.36, 12.85], [0.0, 3.18, 12.93], [1.64, 2.67, 13.79], [1.64, 0.8, 13.94], [1.64, 3.48, 15.49], [1.64, 5.36, 15.64], [0.0, 0.5, 16.5], [0.0, 2.68, 16.58], [0.0, 5.36, 18.61], [0.0, 3.18, 18.69], [1.64, 2.67, 19.55], [1.64, 0.8, 19.71], [1.64, 3.48, 21.25], [1.64, 5.36, 21.4], [0.0, 0.5, 22.27], [0.0, 2.68, 22.35], [9.83, 5.38, 24.39], [9.84, 3.19, 24.44], [1.63, 2.68, 25.26], [1.63, 0.8, 25.44], [1.61, 3.5, 26.97], [1.62, 5.38, 27.19], [0.01, 0.5, 28.05], [9.86, 2.56, 27.94], [9.86, 10.54, 7.33], [9.86, 8.5, 7.18], [1.64, 8.03, 7.96], [1.64, 6.15, 8.2], [1.64, 8.84, 9.72], [1.64, 10.71, 9.94], [9.86, 5.88, 10.75], [9.86, 8.06, 10.82], [0.0, 10.73, 12.85], [0.0, 8.55, 12.93], [1.64, 8.04, 13.79], [1.64, 6.16, 13.94], [1.64, 8.85, 15.49], [1.64, 10.73, 15.64], [0.0, 5.87, 16.5], [0.0, 8.05, 16.58], [0.0, 10.73, 18.61], [0.0, 8.55, 18.69], [1.64, 8.04, 19.55], [1.64, 6.16, 19.71], [1.64, 8.85, 21.25], [1.64, 10.73, 21.4], [0.0, 5.87, 22.27], [0.0, 8.05, 22.35], [9.84, 0.01, 24.39], [9.83, 8.56, 24.46], [1.62, 8.04, 25.27], [1.62, 6.17, 25.43], [1.61, 8.86, 27.0], [1.61, 10.74, 27.19], [0.01, 5.87, 28.04], [9.83, 7.93, 27.95], [3.29, 5.17, 7.33], [3.29, 3.13, 7.18], [4.93, 2.66, 7.96], [4.93, 0.78, 8.2], [4.93, 3.48, 9.72], [4.93, 5.35, 9.94], [3.29, 0.51, 10.75], [3.29, 2.69, 10.82], [3.29, 5.36, 12.85], [3.29, 3.18, 12.93], [4.93, 2.67, 13.79], [4.93, 0.8, 13.94], [4.93, 3.48, 15.49], [4.93, 5.36, 15.64], [3.29, 0.5, 16.5], [3.29, 2.68, 16.58], [3.29, 5.36, 18.61], [3.29, 3.18, 18.69], [4.93, 2.67, 19.55], [4.93, 0.8, 19.71], [4.93, 3.48, 21.25], [4.93, 5.36, 21.4], [3.29, 0.5, 22.27], [3.29, 2.68, 22.35], [3.3, 5.39, 24.4], [3.3, 3.19, 24.44], [4.97, 2.67, 25.26], [4.97, 0.8, 25.45], [4.99, 3.49, 26.92], [4.93, 5.35, 27.16], [3.29, 0.51, 27.88], [3.3, 2.61, 27.84], [3.29, 10.54, 7.33], [3.29, 8.5, 7.18], [4.93, 8.03, 7.96], [4.93, 6.15, 8.2], [4.93, 8.84, 9.72], [4.93, 10.71, 9.94], [3.29, 5.88, 10.75], [3.29, 8.06, 10.82], [3.29, 10.73, 12.85], [3.29, 8.55, 12.93], [4.93, 8.04, 13.79], [4.93, 6.16, 13.94], [4.93, 8.85, 15.49], [4.93, 10.73, 15.64], [3.29, 5.87, 16.5], [3.29, 8.05, 16.58], [3.29, 10.73, 18.61], [3.29, 8.55, 18.69], [4.93, 8.04, 19.55], [4.93, 6.16, 19.71], [4.93, 8.85, 21.25], [4.93, 10.73, 21.4], [3.29, 5.87, 22.27], [3.29, 8.05, 22.35], [3.29, 10.74, 24.39], [3.3, 8.56, 24.47], [5.0, 8.06, 25.31], [4.98, 6.18, 25.46], [5.04, 8.88, 27.01], [4.95, 10.76, 27.16], [3.29, 5.87, 27.85], [3.33, 7.96, 27.8], [6.57, 5.17, 7.33], [6.58, 3.13, 7.18], [8.22, 2.66, 7.96], [8.22, 0.78, 8.2], [8.22, 3.48, 9.72], [8.22, 5.35, 9.94], [6.58, 0.51, 10.75], [6.58, 2.69, 10.82], [6.58, 5.36, 12.85], [6.58, 3.18, 12.93], [8.22, 2.67, 13.79], [8.22, 0.8, 13.94], [8.22, 3.48, 15.49], [8.22, 5.36, 15.64], [6.58, 0.5, 16.5], [6.58, 2.68, 16.58], [6.58, 5.36, 18.61], [6.58, 3.18, 18.69], [8.22, 2.67, 19.55], [8.22, 0.8, 19.71], [8.22, 3.48, 21.25], [8.22, 5.36, 21.4], [6.58, 0.5, 22.27], [6.58, 2.68, 22.35], [6.6, 5.37, 24.37], [6.6, 3.2, 24.42], [8.21, 2.67, 25.3], [8.19, 0.8, 25.52], [8.24, 3.51, 27.0], [8.25, 5.37, 27.26], [6.56, 0.56, 28.23], [6.6, 2.91, 28.2], [6.57, 10.54, 7.33], [6.58, 8.5, 7.18], [8.22, 8.03, 7.96], [8.22, 6.15, 8.2], [8.22, 8.84, 9.72], [8.22, 10.71, 9.94], [6.58, 5.88, 10.75], [6.58, 8.06, 10.82], [6.58, 10.73, 12.85], [6.58, 8.55, 12.93], [8.22, 8.04, 13.79], [8.22, 6.16, 13.94], [8.22, 8.85, 15.49], [8.22, 10.73, 15.64], [6.58, 5.87, 16.5], [6.58, 8.05, 16.58], [6.58, 10.73, 18.61], [6.58, 8.55, 18.69], [8.22, 8.04, 19.55], [8.22, 6.16, 19.71], [8.22, 8.85, 21.25], [8.22, 10.73, 21.4], [6.58, 5.87, 22.27], [6.58, 8.05, 22.35], [6.6, 10.74, 24.37], [6.6, 8.57, 24.43], [8.18, 8.05, 25.35], [8.19, 6.18, 25.53], [8.17, 8.88, 27.06], [8.24, 10.76, 27.27], [6.56, 5.66, 28.27], [6.61, 8.29, 28.46], [5.56, 3.21, 46.6], [3.83, 5.0, 45.4], [6.63, 5.0, 44.78], [2.03, 3.21, 44.3], [4.92, 3.21, 43.63], [7.84, 3.21, 43.07], [3.01, 5.0, 42.41], [6.24, 5.0, 41.68], [0.56, 5.0, 41.25], [4.34, 3.21, 40.79], [8.55, 3.2, 40.38], [1.86, 3.21, 39.65], [7.0, 4.99, 38.99], [9.85, 5.0, 38.4], [2.83, 5.0, 37.8], [7.97, 3.2, 37.15], [1.27, 6.79, 36.41], [5.53, 3.21, 35.89], [9.24, 4.99, 35.5], [3.58, 5.02, 35.14], [6.83, 4.94, 34.13], [1.97, 3.19, 33.81], [5.05, 3.2, 33.09], [7.69, 3.23, 31.98], [3.24, 4.91, 32.23], [6.3, 5.42, 30.15], [4.35, 3.23, 30.35], [5.56, 6.79, 46.6], [3.83, 8.58, 45.4], [6.63, 8.58, 44.78], [2.03, 6.79, 44.3], [4.92, 6.79, 43.63], [7.84, 6.79, 43.07], [3.01, 8.58, 42.41], [6.24, 8.58, 41.68], [0.56, 8.58, 41.25], [4.34, 6.79, 40.79], [8.55, 6.78, 40.38], [1.86, 6.79, 39.65], [7.0, 8.57, 38.99], [9.85, 8.58, 38.4], [2.83, 8.58, 37.8], [7.97, 6.78, 37.15], [1.27, 10.37, 36.41], [5.55, 6.77, 35.9], [9.25, 8.57, 35.5], [3.58, 8.58, 35.14], [6.83, 8.57, 34.19], [1.97, 6.78, 33.78], [4.93, 6.82, 33.12], [7.7, 6.74, 32.22], [3.1, 8.61, 32.14], [5.91, 8.61, 31.15], [3.96, 6.69, 30.42], [5.56, 10.37, 46.6], [3.83, 1.42, 45.4], [6.63, 1.42, 44.78], [2.03, 10.37, 44.3], [4.92, 10.37, 43.63], [7.84, 10.37, 43.07], [3.01, 1.42, 42.41], [6.24, 1.42, 41.68], [0.56, 1.42, 41.25], [4.34, 10.37, 40.79], [8.55, 10.36, 40.38], [1.86, 10.37, 39.65], [7.0, 1.41, 38.99], [9.85, 1.42, 38.4], [2.83, 1.42, 37.8], [7.97, 10.36, 37.15], [1.27, 3.21, 36.41], [5.56, 10.38, 35.88], [9.24, 1.42, 35.5], [3.59, 1.39, 35.14], [6.83, 1.5, 34.11], [1.97, 10.39, 33.78], [4.93, 10.34, 33.09], [7.73, 10.4, 32.24], [3.25, 1.46, 32.18], [6.28, 0.81, 30.14], [3.87, 10.42, 30.27]], "largest_force_eV_per_A": 0.059}, "run_times": ["structure search with the learned potential PET-MAD and D3 (273 atoms): 468 s on 16 vCPUs (AMD EPYC).", "r²SCAN+rVV10 potentials and edges of a bulk crystal in our DFT code (8 atoms): 5 s on 16 vCPUs (AMD EPYC).", "HSE06 band edges of a bulk crystal in our DFT code (8 atoms): 9 s on 16 vCPUs (AMD EPYC).", "r²SCAN+rVV10 relaxation of a slab in our DFT code, 3 runs (81 to 273 atoms): 82 to 1,123 s each on 16 vCPUs (AMD EPYC, Intel Xeon).", "r²SCAN+rVV10 single point of a slab in our DFT code (273 atoms): 981 s on 60 vCPUs (Intel Xeon).", "r²SCAN+rVV10 single point of a slab in our DFT code, 2 runs (81 to 192 atoms): 109 to 254 s each on 16 vCPUs (Intel Xeon)."]}